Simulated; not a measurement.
{"formula": "Sc3ZrPt12", "space_group": "P4/mmm", "property": "orbital make-up of the electronic states", "method": {"name": "r²SCAN, with Löwdin's projections of the states", "program": "our DFT code", "known_error": "In our tests on 61 crystals, our DFT code and VASP agreed within 0.05 eV on a centre and 1 point on a share nine times in ten, but another choice of orbitals often changes a share by 10 to 60% of itself, and typically moves a centre by 0.1 eV, or by 0.3 for an early metal's d and 0.7 for a metal's p."}, "notes": ["Our DFT code projects the states on free atoms' orbitals, made orthogonal by Löwdin's method, and our own script averages over energy, so counts and shares are approximate.", "A shell's centre is the mean energy of the middle 80% of its filled states, over all its element's atoms, and its marks are the means around their 10% and 90% points. Its count includes its share of the bonds, so a formally empty shell has one too.", "Energies are from the Fermi level, and states are counted down to −12 eV, or −17 for Sc 3d and Zr 4d. A shell may have gaps between its marks, so its centre is a mean and needn't be a level. Weight in a distant band can pull a mark far out, and the centre too.", "Densities of states are of both spins, and are converged to about 5%, except beside narrow peaks and in dips. Those at the Fermi level are averaged over about 0.1 eV, so beside a steep edge they take in its tail.", "The rest of the states lies in shells that aren't named, such as most elements' outer s, or in no orbital, as between the atoms. Most metals' empty p shells aren't projected on, so their neighbours' counts and shares take in part of that weight.", "The d shell of Sc is wide enough to take in part of the neighbours' states, so its weight in the filled states and at the Fermi level can be too high.", "These states are calculated without spin–orbit coupling, which would split Pt 5d."], "structure": {"cell": {"a": 3.99, "c": 15.947}, "sites": [["Sc", "1a", 0, 0, 0], ["Sc", "2g", 0, 0, 0.2473], ["Zr", "1b", 0, 0, 0.5], ["Pt", "1c", 0.5, 0.5, 0], ["Pt", "1d", 0.5, 0.5, 0.5], ["Pt", "2h", 0.5, 0.5, 0.2493], ["Pt", "4i", 0, 0.5, 0.1243], ["Pt", "4i", 0, 0.5, 0.3742]], "relaxed_in": "r²SCAN", "starting_structure": "a guess, made by putting other elements into a known structure and scaling its cell"}, "values": {"filled_shells": {"Sc 3d": {"electrons_per_atom": 1.8, "centre_eV": -3.12, "lower_mark_eV": -5.8, "upper_mark_eV": -0.6}, "Zr 4d": {"electrons_per_atom": 2.9, "centre_eV": -3.71, "lower_mark_eV": -6.2, "upper_mark_eV": -0.8}, "Pt 5d": {"electrons_per_atom": 9.0, "centre_eV": -3.43, "lower_mark_eV": -5.6, "upper_mark_eV": -1.2}}, "states_at_the_fermi_level_per_eV_per_atom": 0.59, "mean_states_per_eV_per_atom_in_ranges_from_the_fermi_level": {"−1.5 to 0 eV": 0.77, "−0.3 to 0 eV": 0.75, "0 to 0.3 eV": 0.41, "0 to 1.5 eV": 0.15}, "shares_at_the_fermi_level_percent": {"Pt 5d": 83, "Sc 3d": 5, "Zr 4d": 1, "the rest": 11}, "states_at_the_fermi_level_per_eV_per_atom_of_its_element": {"Sc 3d": 0.14, "Zr 4d": 0.14, "Pt 5d": 0.65}}, "ground_state": {"method": "r²SCAN", "program": "our DFT code", "energy_above_hull_meV_per_atom": 0, "magnetic_order": "none"}, "notes_on_the_results": {"notes": ["Within 1.5 eV of the Fermi level the density of states, per eV and atom and averaged over about 0.1 eV, is highest (0.89) at the lower end of that range. Within 1.5 eV of the Fermi level it is lowest (0.036) at +0.85 eV."]}, "run_times": {"this_property": ["Our DFT code, r²SCAN single point with density of states (16 atoms, 243 k-points, 1,445-point k-mesh for the density of states): 59 s on 16 vCPUs (Intel Xeon)."]}}